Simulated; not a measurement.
{"formula": "Zr2VRh5", "space_group": "Pbam", "property": "plasma frequency and Fermi velocity", "method": {"name": "r²SCAN", "program": "The DFT code and BoltzTraP2 26.3.1", "known_error": "In our tests on 28 metals, its plasma frequencies missed the measured ones by 13% in the median and were mostly too high, most of all in the magnets Fe and FeSn, at 1.7 and 2.6 times the measured."}, "notes": ["BoltzTraP2 interpolated the bands from 392 irreducible k-points. The sums over the Fermi surface are at 300 K, without spin–orbit coupling. The plasma frequency is Drude's, unscreened. All electrons are taken to have one mean free path λ, which isn't calculated. Correlations that make electrons heavier are left out.", "These are the figures of the magnetic order that is given, and can change much with that order."], "caution": "The crystal's structure or ground state is in some doubt; see the notes after the results.", "values": {"plasma_frequency_eV": 2.95, "rms_fermi_velocity_1e5_m_per_s": 3.09, "resistivity_times_mean_free_path_1e-16_ohm_m2": 19.4, "lowest_plasma_frequency_eV": 2.71, "highest_plasma_frequency_eV": 3.14, "resistivity_times_mean_free_path_along_best_axis_1e-16_ohm_m2": 17.4, "resistivity_times_mean_free_path_along_worst_axis_1e-16_ohm_m2": 20.9, "spin_polarisation_of_current_percent": 2}, "structure": {"cell": {"a": 5.532, "b": 10.795, "c": 4.133}, "sites": [["Zr", "4g", 0.1657, 0.3558, 0], ["V", "2b", 0, 0, 0.5], ["Rh", "2d", 0, 0.5, 0.5], ["Rh", "4g", 0.1778, 0.1011, 0], ["Rh", "4h", 0.0818, 0.7625, 0.5]], "relaxed_in": "r²SCAN", "starting_structure": "a guess, made by putting other elements into another crystal's structure, and relaxing or resizing it with learned potentials"}, "ground_state": {"method": "r²SCAN", "program": "dft", "energy_above_hull_meV_per_atom": 0, "magnetic_order": "ferromagnetic", "kind_of_order_is_decided_in_this_method": false}, "notes_on_the_results": {"notes": ["The plasma frequency is 3.14 eV along b, 2.97 along a and 2.71 along c, with a root mean square of 2.95.", "The resistivity times λ is 17.4 × 10⁻¹⁶ Ω m² along b, 20.2 along a and 20.9 along c, with a harmonic mean of 19.4.", "The mean plasma frequency is 2.10 eV for the majority spin and 2.07 eV for the minority spin, which add in squares. In these sums the two spins have 0.35 and 0.19 states per eV and atom, with root-mean-square velocities of 2.74 and 3.66 × 10⁵ m/s. With one relaxation time, the current's spin polarisation is 2%, in favour of the majority spin.", "The remaining notes are on the crystal's structure and ground state.", "The magnetic order is undecided, since the lowest states are too close to rank with confidence. DFT often gives a metal weak moments that the real one lacks, so this one's may not be real."]}, "run_times": {"this_property": ["r²SCAN single point with band energies, 6 runs (16 atoms, 384 k-points, spin-polarised): from 42 s (bands at 64 k-points) to 90 s (bands at 320 k-points) on 16 vCPUs, summing to 6.7 min.", "BoltzTraP2, band interpolation and Boltzmann transport, 3 runs (16 atoms): from 5 s (18 bands, 64 irreducible k-points) to 9 s (22 bands, 392 irreducible k-points) on 4 vCPUs (AMD EPYC), summing to 20 s.", "Together these used 1.8 vCPU-hours."]}}